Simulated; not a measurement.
{"subject": "Segregation of Ru to the Σ9 (221)[1-10] symmetric tilt boundary of Rh (fcc)", "series": ["Guests at the Σ9 (221)[1-10] symmetric tilt boundary of Rh (fcc), in which the guest changes", "Ru at the grain boundaries of Rh (fcc), in which the boundary changes", "Ru at the Σ9 (221)[1-10] symmetric tilt boundary of fcc metals, in which the host changes"], "method": "Plane-wave PAW r²SCAN, at a cutoff of 450 eV, with no spin–orbit coupling, zero-point energy or entropy. The periodic cell has 152 sites and one guest for every 0.87 nm² of the boundary, 9.7 Å from its images. Its size is fixed, and its second boundary, whose atoms are held, is 12.3 Å away. The learned potential PET-MAD proposed forms at the boundary from 21 starts. r²SCAN relaxed 6 of those forms, mostly the likeliest to be lowest. The perfect crystal, in a cell of 108 sites, was searched likewise. The starts had the guest both on sites and in holes, and an atom that it replaces goes to the perfect crystal. A guest beside a vacancy wasn't tried, and a large one may lie lower there. Relaxations ran to 0.015 eV/Å, looser than the program's default, on 4 k-points with a Gaussian smearing of 0.25 eV. Each energy is a single point on 28 k-points, at a smearing of 0.15 eV, with a search for lower electronic states, extrapolated to no smearing. In those the program solves a few k-points and interpolates to the rest, which isn't its default, and the search's trials take a coarser mesh. The other cells' meshes are about as dense. The other methods are such single points on r²SCAN's lowest structures, scaled to their own volume of Rh: PBEsol (360 eV, lengths × 0.9943) and RPBE (360 eV, lengths × 1.0142). Neighbours are an element's atoms up to 1.25 times as far as its nearest. A segregation energy is a form's energy less that of the guest's lowest form in the perfect crystal, so a negative one means that the boundary binds it. Whether the guest would dissolve or precipitate isn't tested.", "known_errors": "In our tests on 14 cases in metals, twice the area moved the lowest segregation energy by 0.04 eV on average (6% of the mean size, and at most 0.20 eV), and the change in the work of separation by 0.05 eV on average (5% of the mean size, and at most 0.39 eV). Harder searches on other potentials found a form over 0.05 eV lower, in the bulk or at the boundary, in none of 40 random cases, and on the faces in 1 of 40.", "lab_check": "This sort missed its lab check, of segregation energies in metals. Differences between guests' enthalpies in one metal were off by 0.43 eV, or 139% of their measured size. The median of three of our higher-energy boundaries stood for a polycrystal. Ours is the lowest site's energy at 0 K, while a measurement is made hot, and averages over many sites.", "clean_boundary": {"method": "r²SCAN", "crystal": "fcc", "sigma": 9, "disorientation_deg": 38.94, "energy_J_m2": 1.179, "excess_volume_A": 0.27, "work_of_separation_J_m2": 3.84, "roomiest_hole_radius_A": 2.08, "roomiest_hole_radius_in_the_bulk_A": 1.9, "repeat_in_coincidence_cells": 1, "found_by": "A search of 1,850 trials on interatomic potentials, ranked by the learned PET-MAD, varied the grains' slide, the boundary's number of atoms and its repeat, at the crystal's composition. r²SCAN relaxed the lowest candidates, and this is the lowest of those that ended soundly, or the simplest that ties with it."}, "in_the_perfect_crystal": [{"form": "in place of Rh", "r²SCAN": {"site_without_the_guest": {"neighbours": "12 Rh at a mean 2.69 Å", "Voronoi_volume_A3": 13.7}, "guest_to_neighbours_A": {"Rh": [2.67, 2.67, 2.67, 2.67, 2.67, 2.67, 2.67, 2.67, 2.67, 2.67, 2.67, 2.67]}, "guest_Voronoi_volume_A3": 13.5, "largest_move_of_the_host_A": 0.01, "guest_Bader_charge_e": 0.25, "guest_Hirshfeld_moment_muB": 0.0}, "PBEsol": {"guest_Hirshfeld_moment_muB": 0.0}, "RPBE": {"guest_Hirshfeld_moment_muB": 0.0}}], "at_the_boundary": [{"form": "in place of Rh, 3.6 Å from the plane", "such_places_per_nm2": 9.23, "r²SCAN": {"site_without_the_guest": {"neighbours": "12 Rh at a mean 2.69 Å", "Voronoi_volume_A3": 13.8}, "guest_to_neighbours_A": {"Rh": [2.65, 2.66, 2.66, 2.67, 2.67, 2.67, 2.67, 2.68, 2.68, 2.69, 2.7, 2.7]}, "guest_Voronoi_volume_A3": 13.5, "largest_move_of_the_host_A": 0.02, "guest_Bader_charge_e": 0.27, "guest_Hirshfeld_moment_muB": 0.0, "segregation_energy_eV": -0.05}, "PBEsol": {"guest_Hirshfeld_moment_muB": 0.0}, "RPBE": {"guest_Hirshfeld_moment_muB": 0.0}}, {"form": "in place of Rh, 0.6 Å from the plane", "such_places_per_nm2": 9.23, "r²SCAN": {"site_without_the_guest": {"neighbours": "10 Rh at a mean 2.63 Å", "Voronoi_volume_A3": 14.1}, "guest_to_neighbours_A": {"Rh": [2.46, 2.56, 2.56, 2.58, 2.62, 2.62, 2.64, 2.64, 2.69, 2.69]}, "guest_Voronoi_volume_A3": 13.7, "largest_move_of_the_host_A": 0.05, "guest_Bader_charge_e": 0.22, "guest_Hirshfeld_moment_muB": 0.0, "segregation_energy_eV": -0.01}}, {"form": "in place of Rh, 3.0 Å from the plane (the tightest site)", "such_places_per_nm2": 9.23, "r²SCAN": {"site_without_the_guest": {"neighbours": "12 Rh at a mean 2.68 Å", "Voronoi_volume_A3": 13.6}, "guest_to_neighbours_A": {"Rh": [2.61, 2.65, 2.65, 2.66, 2.66, 2.67, 2.67, 2.67, 2.68, 2.68, 2.69, 2.69]}, "guest_Voronoi_volume_A3": 13.4, "largest_move_of_the_host_A": 0.02, "guest_Bader_charge_e": 0.24, "guest_Hirshfeld_moment_muB": 0.0, "segregation_energy_eV": 0.02}}, {"form": "in place of Rh, 1.1 Å from the plane (the roomiest site)", "such_places_per_nm2": 9.23, "r²SCAN": {"site_without_the_guest": {"neighbours": "10 Rh at a mean 2.66 Å", "Voronoi_volume_A3": 14.9}, "guest_to_neighbours_A": {"Rh": [2.47, 2.57, 2.58, 2.63, 2.63, 2.66, 2.68, 2.68, 2.79, 2.79]}, "guest_Voronoi_volume_A3": 14.6, "largest_move_of_the_host_A": 0.06, "guest_Bader_charge_e": 0.26, "guest_Hirshfeld_moment_muB": 0.0, "segregation_energy_eV": 0.08}}, {"form": "in place of Rh, 2.4 Å from the plane", "such_places_per_nm2": 9.23, "r²SCAN": {"site_without_the_guest": {"neighbours": "11 Rh at a mean 2.67 Å", "Voronoi_volume_A3": 14.4}, "guest_to_neighbours_A": {"Rh": [2.64, 2.64, 2.64, 2.65, 2.65, 2.65, 2.65, 2.67, 2.67, 2.68, 2.68]}, "guest_Voronoi_volume_A3": 14.1, "largest_move_of_the_host_A": 0.03, "guest_Bader_charge_e": 0.24, "guest_Hirshfeld_moment_muB": 0.0, "segregation_energy_eV": 0.09}}, {"form": "in place of Rh, 1.7 Å from the plane", "such_places_per_nm2": 9.23, "r²SCAN": {"site_without_the_guest": {"neighbours": "12 Rh at a mean 2.74 Å", "Voronoi_volume_A3": 14.6}, "guest_to_neighbours_A": {"Rh": [2.63, 2.63, 2.63, 2.63, 2.67, 2.68, 2.68, 2.68, 2.68, 2.76, 2.76, 3.28]}, "guest_Voronoi_volume_A3": 14.3, "largest_move_of_the_host_A": 0.03, "guest_Bader_charge_e": 0.21, "guest_Hirshfeld_moment_muB": 0.0, "segregation_energy_eV": 0.1}}], "lowest_form": {"segregation_energy_eV": {"r²SCAN": -0.05, "PBEsol": -0.05, "RPBE": -0.05}, "agreement": "In r²SCAN, PBEsol and RPBE the value is within 0.05 eV of zero."}, "cohesion": {"method": "The cell is parted at the weakest cut that was found for the clean boundary (others may be as weak) by 13 Å of vacuum, with a dipole correction, and relaxed. The change in the work of separation is the guest's energy on the faces less that in its lowest form at the boundary (Rice and Wang's measure), so a positive one strengthens it and a negative one embrittles it. This is ideal brittle parting, with no plasticity, and it matters only as far as the guest gathers there. r²SCAN relaxed 3 of the potential's forms on the faces.", "lab_check": "This sort passed its lab check, of the sign of a guest's effect on cohesion in metals. Most of those measurements are loose, and the size of the change is unchecked.", "doubts": ["Some of these results are doubtful; see the notes after them."], "with_the_guest_in_its_lowest_form_on_or_just_under_either_face": {"form": "in place of Rh, 3.0 Å beneath the outermost plane of a face", "r²SCAN": {"site_without_the_guest": {"neighbours": "12 Rh at a mean 2.67 Å", "Voronoi_volume_A3": 13.5}, "guest_to_neighbours_A": {"Rh": [2.62, 2.62, 2.63, 2.66, 2.67, 2.67, 2.67, 2.67, 2.67, 2.67, 2.7, 2.7]}, "guest_Voronoi_volume_A3": 13.3, "largest_move_of_the_host_A": 0.02, "guest_Bader_charge_e": 0.3, "guest_Hirshfeld_moment_muB": 0.01, "change_in_work_function_eV": -0.01, "segregation_energy_eV": -0.1}, "PBEsol": {"guest_Hirshfeld_moment_muB": 0.0}, "RPBE": {"guest_Hirshfeld_moment_muB": 0.0}, "change_in_work_of_separation_eV_per_guest": {"r²SCAN": -0.05, "PBEsol": -0.05, "RPBE": -0.05}, "at_this_coverage": {"r²SCAN": {"J_m2": -0.01, "percent_of_the_clean_work": -0.2}}, "agreement": "In r²SCAN, PBEsol and RPBE the value is within 0.05 eV of zero."}, "with_the_guest_left_where_that_cut_finds_it": "the same form", "notes_on_the_results": {"doubts": ["In r²SCAN, on the faces, the cell without the guest is magnetic, which may be an artefact."]}}, "structure": {"about": "The lowest form at the boundary, relaxed in r²SCAN, in Å, from the guest outwards. The boundary is normal to z.", "cell": [[5.375, 8.062, 0.0], [-5.375, 8.062, 0.0], [0.0, 0.0, 24.61]], "atoms": "Ru 0.00 0.00 0.00; Rh 0.00 0.95 2.48; Rh -1.33 -2.21 -0.64; Rh 1.34 -2.21 -0.65; Rh 1.34 2.24 0.58; Rh -1.34 2.24 0.58; Rh 2.67 0.00 -0.01; Rh -2.67 0.00 -0.01; Rh 1.33 1.33 -1.91; Rh -1.34 1.33 -1.91; Rh 0.00 -0.88 -2.54; Rh 1.34 -1.37 1.90; Rh -1.34 -1.37 1.90; Rh 0.00 -3.57 1.23; Rh -2.69 0.96 2.51; Rh 2.69 0.96 2.51; Rh 2.69 -0.88 -2.56; Rh -2.69 -0.88 -2.56; Rh 0.00 3.60 -1.30; Rh 0.00 -0.92 4.14; Rh 1.34 3.12 3.05; Rh -1.34 3.12 3.05; Rh 2.68 -3.56 1.23; Rh -2.69 -3.56 1.23; Rh -1.34 -3.10 -3.18; Rh 1.34 -3.10 -3.18; Rh 0.00 -4.46 -1.30; Rh 4.03 1.34 -1.92; Rh -4.03 1.34 -1.92; Rh 0.00 2.70 -3.80; Rh 0.00 4.50 1.23; Rh 4.03 -1.38 1.91; Rh -2.68 3.59 -1.30; Rh -4.03 -1.38 1.91; Rh 2.69 3.59 -1.30; Rh 1.34 0.46 -4.46; Rh -1.34 0.46 -4.46; Rh 2.68 -0.91 4.14; Rh -2.69 -0.91 4.14; Rh 2.69 2.70 -3.81; Rh -2.69 2.70 -3.81; Rh 0.00 -1.76 -5.10; Rh 1.34 -3.07 4.70; Rh -1.35 -3.07 4.70; Rh 0.00 2.65 5.28; Rh 1.34 -4.94 3.05; Rh -1.35 -4.94 3.05; Rh -1.35 -5.81 0.59; Rh 1.35 -5.82 0.59; Rh 2.69 -1.76 -5.09; Rh -2.69 -1.76 -5.10; Rh 4.03 0.46 -4.46; Rh -4.03 0.46 -4.46; Rh -1.35 5.84 -0.65; Rh 1.35 5.84 -0.65; Rh -1.34 4.96 -3.18; Rh 1.35 4.96 -3.19; Rh 1.34 0.46 5.96; Rh -1.34 0.46 5.96; Rh 2.68 2.65 5.28; Rh -2.69 2.65 5.28; Rh 0.00 -5.36 -3.80; Rh 0.00 1.80 -6.34; Rh 0.00 -1.79 6.61; Rh 1.34 4.99 4.70; Rh -1.34 4.99 4.70; Rh -1.34 -4.01 -5.69; Rh 1.34 -4.01 -5.69; Rh -1.34 4.05 -5.69; Rh 1.34 4.05 -5.69; Rh 2.69 1.80 -6.34; Rh -2.69 1.80 -6.34; Rh -1.34 -0.39 -7.02; Rh 1.34 -0.39 -7.02; Rh 4.03 0.47 5.96; Rh -4.03 0.47 5.96; Rh 2.69 -1.79 6.61; Rh -2.69 -1.79 6.61; Rh 0.00 -7.10 2.50; Rh 0.00 -5.41 5.28; Rh 0.00 7.18 -2.55; Rh 0.00 1.81 7.84; Rh 0.00 -8.06 -0.01; Rh 0.00 -2.72 -7.60; Rh 0.00 6.30 -5.10; Rh -4.03 -0.39 -7.02; Rh 4.03 -0.39 -7.02; Rh 0.00 7.15 4.14; Rh 1.34 4.03 7.21; Rh -1.35 4.03 7.21; Rh 1.34 -4.03 7.21; Rh -1.35 -4.03 7.21; Rh 2.69 1.81 7.84; Rh -2.69 1.81 7.84; Rh -2.69 -2.72 -7.60; Rh 2.69 -2.72 -7.60; Rh 1.34 -0.43 8.50; Rh -1.34 -0.43 8.50; Rh -1.34 3.18 -8.16; Rh 1.34 3.18 -8.16; Rh 0.00 -6.26 -6.34; Rh 0.00 6.28 6.61; Rh 0.00 -0.85 -9.25; Rh 0.00 5.34 -7.60; Rh 4.03 -0.43 8.50; Rh -4.03 -0.43 8.50; Rh 0.00 -2.70 9.12; Rh -1.34 -4.88 -8.16; Rh 1.34 -4.88 -8.16; Rh -2.69 -0.85 -9.25; Rh 2.69 -0.85 -9.25; Rh 2.68 -2.70 9.12; Rh -2.69 -2.70 9.12; Rh -1.34 1.31 -9.81; Rh 1.34 1.31 -9.81; Rh 0.00 -6.26 7.84; Rh 1.34 3.15 9.75; Rh -1.34 3.15 9.75; Rh 0.00 0.93 10.38; Rh 0.00 5.37 9.12; Rh -4.03 1.31 -9.81; Rh 4.03 1.31 -9.81; Rh -2.69 0.93 10.38; Rh 2.69 0.93 10.38; Rh 1.34 -4.91 9.75; Rh -1.34 -4.91 9.75; Rh 0.00 3.65 -10.39; Rh 1.34 -1.33 11.00; Rh -1.35 -1.33 11.00; Rh 0.00 -4.42 -10.39; Rh -2.69 3.65 -10.39; Rh 2.69 3.65 -10.39; Rh 1.34 -2.23 -11.07; Rh -1.34 -2.23 -11.07; Rh 0.00 0.02 -11.72; Rh 0.00 7.21 -9.25; Rh 4.03 -1.33 11.00; Rh -4.03 -1.33 11.00; Rh 2.69 0.02 -11.72; Rh -2.69 0.02 -11.72; Rh 0.00 -3.57 11.66; Rh 2.69 -3.57 11.66; Rh -2.69 -3.57 11.66; Rh 0.00 4.49 11.66; Rh -1.34 2.27 12.29; Rh 1.34 2.27 12.29; Rh 1.34 5.83 -11.07; Rh -1.34 5.83 -11.07; Rh 0.00 -7.13 10.38; Rh 1.34 -5.80 12.29; Rh -1.34 -5.80 12.29; Rh 0.00 -8.04 -11.72"}, "run_times": ["relaxations with the learned potential PET-MAD, which propose the guest's sites, 3 runs (108 to 152 atoms): 151 to 190 s each on 16 vCPUs (AMD EPYC, Intel Xeon).", "r²SCAN relaxation, 12 runs (108 to 152 atoms): 100 to 510 s each on 8 vCPUs (AMD EPYC, AMD EPYC 9755, Intel Xeon).", "r²SCAN single point, with a search for lower electronic states, in the DFT code, 3 runs (108 to 152 atoms): 33 to 67 s each on one H200.", "PBEsol stresses of the perfect crystal, for its lattice, in the DFT code (1 atoms): 6 s on 16 vCPUs (AMD EPYC).", "PBEsol single point, with a search for lower electronic states, in the DFT code, 2 runs (108 atoms): 144 to 375 s each on 8 vCPUs (AMD EPYC).", "RPBE stresses of the perfect crystal, for its lattice, in the DFT code (1 atoms): 5 s on 16 vCPUs (AMD EPYC).", "RPBE single point, with a search for lower electronic states, in the DFT code, 2 runs (108 atoms): 247 to 387 s each on 8 vCPUs (AMD EPYC).", "r²SCAN single point, with a search for lower electronic states, in the DFT code, 7 runs (152 atoms): 1,065 to 1,876 s each on 16 vCPUs (AMD EPYC, AMD EPYC 9755, Intel Xeon).", "PBEsol single point, with a search for lower electronic states, in the DFT code (152 atoms): 1,000 s on 16 vCPUs (Intel Xeon).", "PBEsol single point, with a search for lower electronic states, in the DFT code, 2 runs (152 atoms): 22 to 24 s each on one H200.", "RPBE single point, with a search for lower electronic states, in the DFT code (152 atoms): 568 s on 16 vCPUs (AMD EPYC).", "RPBE single point, with a search for lower electronic states, in the DFT code, 2 runs (152 atoms): 24 s each on one H200.", "r²SCAN relaxation (152 atoms): 36 s on one H200.", "r²SCAN relaxation, in which at least one calculation stopped for want of memory, 2 runs: 783 to 1,078 s each on 16 vCPUs (AMD EPYC, Intel Xeon).", "r²SCAN relaxation, 2 runs (152 atoms): 655 to 998 s each on 32 vCPUs (Intel Xeon).", "r²SCAN relaxation, 2 runs (152 atoms): 1,186 to 2,124 s each on 16 vCPUs (AMD EPYC, Intel Xeon).", "r²SCAN single point, with a search for lower electronic states, in the DFT code, 2 runs (152 atoms): 72 to 79 s each on one H100.", "PBEsol single point, with a search for lower electronic states, in the DFT code (152 atoms): 26 s on one H100.", "RPBE single point, with a search for lower electronic states, in the DFT code (152 atoms): 28 s on one H100."]}